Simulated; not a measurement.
{"series": "Whole layers on Re(0001)", "what_changes": "the metal", "about": "These values are gathered from the members' own records, and the series may have further members that aren't given here. A pair of members is compared in the methods that have both. The methods disagree on it if two put it in opposite orders, each by more than any stated margin, and it's otherwise too close to tell if one is within that margin. Signs are counted likewise. A percentage is null where the mean size is within the margin. Agreement between methods doesn't show that they're right.", "quantities": [{"quantity": "layer 1's energy per atom over the bulk metal, in eV", "methods_and_checks": ["Slab DFT in our DFT code, on pseudomorphic layers in the face's smallest cell, whose stacking r²SCAN+rVV10 chose and each method relaxed (VASP's values are single points). A negative first layer wets. This method missed our own mark against measurements. In r²SCAN+rVV10 the first layer's sign gave the observed growth in 29 of 35 pairs, and wrongly said 'wets' in 1 and 'does not wet' in 5, while guessing that metals alone are wetted gets 29. Most of the latter misses are cobalt's. Real growth needn't be in equilibrium, and no nitride or carbide was among those pairs. On twelve of their own faces, metals' layers, which should be zero, were within 0.04 eV of it (about 1% of their cohesive energies). The smallest cell can hold a layer that isn't stable. "], "members": [{"member": "Ag", "r²SCAN+rVV10": -0.22, "PBEsol": -0.28, "rev-vdW-DF2": -0.27, "RPBE": -0.21}, {"member": "Al", "r²SCAN+rVV10": -0.99, "PBEsol": -0.94, "rev-vdW-DF2": -0.92, "RPBE": -0.83}, {"member": "Au", "r²SCAN+rVV10": -0.42, "PBEsol": -0.48, "rev-vdW-DF2": -0.45, "RPBE": -0.42}, {"member": "Co", "r²SCAN+rVV10": 0.08, "PBEsol": 0.1, "rev-vdW-DF2": 0.07, "RPBE": 0.04}, {"member": "Cu", "r²SCAN+rVV10": -0.08, "PBEsol": -0.12, "rev-vdW-DF2": -0.17, "RPBE": -0.17}, {"member": "Fe", "note": "Its own record lists doubts.", "r²SCAN+rVV10": 0.16, "PBEsol": 0.24, "rev-vdW-DF2": 0.26, "RPBE": 0.18}, {"member": "Ir", "r²SCAN+rVV10": -0.6, "PBEsol": -0.59, "rev-vdW-DF2": -0.59, "RPBE": -0.61}, {"member": "Mo", "r²SCAN+rVV10": 0.3, "PBEsol": 0.26, "rev-vdW-DF2": 0.26, "RPBE": 0.28}, {"member": "Nb", "note": "Its own record lists doubts.", "r²SCAN+rVV10": 0.06, "PBEsol": 0.05, "rev-vdW-DF2": 0.06, "RPBE": 0.1}, {"member": "Ni", "note": "Its own record lists doubts.", "r²SCAN+rVV10": -0.06, "PBEsol": -0.13, "rev-vdW-DF2": -0.16, "RPBE": -0.18}, {"member": "Os", "r²SCAN+rVV10": -0.16, "PBEsol": -0.14, "rev-vdW-DF2": -0.14, "RPBE": -0.17}, {"member": "Pd", "note": "Its own record lists doubts.", "r²SCAN+rVV10": -0.57, "PBEsol": -0.62, "rev-vdW-DF2": -0.61, "RPBE": -0.6}, {"member": "Rh", "r²SCAN+rVV10": -0.64, "PBEsol": -0.62, "rev-vdW-DF2": -0.61, "RPBE": -0.64}, {"member": "Ru", "r²SCAN+rVV10": -0.33, "PBEsol": -0.29, "rev-vdW-DF2": -0.29, "RPBE": -0.34}, {"member": "Ta", "r²SCAN+rVV10": 0.18, "PBEsol": 0.15, "rev-vdW-DF2": 0.15, "RPBE": 0.2}, {"member": "Ti", "r²SCAN+rVV10": -0.32, "PBEsol": -0.34, "rev-vdW-DF2": -0.34, "RPBE": -0.23}, {"member": "V", "note": "Its own record lists doubts.", "r²SCAN+rVV10": 0.03, "PBEsol": 0.07, "rev-vdW-DF2": 0.06, "RPBE": 0.06}, {"member": "W", "note": "Its own record lists doubts.", "r²SCAN+rVV10": 0.5, "PBEsol": 0.41, "rev-vdW-DF2": 0.4, "RPBE": 0.44}], "agreement": {"margin": 0.04, "PBEsol against r²SCAN+rVV10": {"on_each_member's_sign": {"agree": 17, "disagree": 0, "too_close_to_tell": 1}, "on_each_pair's_order": {"agree": 140, "disagree": 0, "too_close_to_tell": 13}, "mean_difference": -0.0106, "mean_absolute_difference_as_percent_of_the_mean_size": 13.2, "mean_absolute_difference_in_changes_between_members_as_percent_of_their_mean_size": 12.8}, "rev-vdW-DF2 against r²SCAN+rVV10": {"on_each_member's_sign": {"agree": 17, "disagree": 0, "too_close_to_tell": 1}, "on_each_pair's_order": {"agree": 140, "disagree": 0, "too_close_to_tell": 13}, "mean_difference": -0.0117, "mean_absolute_difference_as_percent_of_the_mean_size": 14.2, "mean_absolute_difference_in_changes_between_members_as_percent_of_their_mean_size": 14.7}, "RPBE against r²SCAN+rVV10": {"on_each_member's_sign": {"agree": 16, "disagree": 0, "too_close_to_tell": 2}, "on_each_pair's_order": {"agree": 138, "disagree": 0, "too_close_to_tell": 15}, "mean_difference": -0.00111, "mean_absolute_difference_as_percent_of_the_mean_size": 13.3, "mean_absolute_difference_in_changes_between_members_as_percent_of_their_mean_size": 15.5}}}, {"quantity": "layer 2's energy per atom over the bulk metal, in eV", "methods_and_checks": ["Slab DFT in our DFT code, on pseudomorphic layers in the face's smallest cell, whose stacking r²SCAN+rVV10 chose and each method relaxed (VASP's values are single points). A negative first layer wets. This method missed our own mark against measurements. In r²SCAN+rVV10 the first layer's sign gave the observed growth in 29 of 35 pairs, and wrongly said 'wets' in 1 and 'does not wet' in 5, while guessing that metals alone are wetted gets 29. Most of the latter misses are cobalt's. Real growth needn't be in equilibrium, and no nitride or carbide was among those pairs. On twelve of their own faces, metals' layers, which should be zero, were within 0.04 eV of it (about 1% of their cohesive energies). The smallest cell can hold a layer that isn't stable. "], "members": [{"member": "Ag", "r²SCAN+rVV10": -0.01, "PBEsol": -0.01, "rev-vdW-DF2": 0.0, "RPBE": 0.05}, {"member": "Al", "r²SCAN+rVV10": -0.13, "PBEsol": -0.11, "rev-vdW-DF2": -0.13, "RPBE": -0.13}, {"member": "Au", "r²SCAN+rVV10": -0.04, "PBEsol": -0.03, "rev-vdW-DF2": -0.02, "RPBE": -0.01}, {"member": "Co", "r²SCAN+rVV10": 0.14, "PBEsol": 0.33, "rev-vdW-DF2": 0.27, "RPBE": 0.2}, {"member": "Cu", "r²SCAN+rVV10": 0.0, "PBEsol": 0.03, "rev-vdW-DF2": 0.0, "RPBE": -0.03}, {"member": "Fe", "note": "Its own record lists doubts.", "r²SCAN+rVV10": -0.02, "PBEsol": 0.12, "rev-vdW-DF2": 0.02, "RPBE": -0.01}, {"member": "Ir", "r²SCAN+rVV10": 0.27, "PBEsol": 0.25, "rev-vdW-DF2": 0.24, "RPBE": 0.23}, {"member": "Mo", "r²SCAN+rVV10": 0.36, "PBEsol": 0.34, "rev-vdW-DF2": 0.32, "RPBE": 0.32}, {"member": "Nb", "note": "Its own record lists doubts.", "r²SCAN+rVV10": 0.28, "PBEsol": 0.27, "rev-vdW-DF2": 0.25, "RPBE": 0.27}, {"member": "Ni", "note": "Its own record lists doubts.", "r²SCAN+rVV10": 0.28, "PBEsol": 0.34, "rev-vdW-DF2": 0.29, "RPBE": 0.23}, {"member": "Os", "r²SCAN+rVV10": 0.26, "PBEsol": 0.24, "rev-vdW-DF2": 0.23, "RPBE": 0.24}, {"member": "Pd", "note": "Its own record lists doubts.", "r²SCAN+rVV10": -0.13, "PBEsol": -0.13, "rev-vdW-DF2": -0.12, "RPBE": -0.12}, {"member": "Rh", "r²SCAN+rVV10": 0.22, "PBEsol": 0.27, "rev-vdW-DF2": 0.25, "RPBE": 0.22}, {"member": "Ru", "r²SCAN+rVV10": 0.31, "PBEsol": 0.3, "rev-vdW-DF2": 0.28, "RPBE": 0.28}, {"member": "Ta", "r²SCAN+rVV10": 0.25, "PBEsol": 0.23, "rev-vdW-DF2": 0.21, "RPBE": 0.24}, {"member": "Ti", "r²SCAN+rVV10": 0.11, "PBEsol": 0.1, "rev-vdW-DF2": 0.09, "RPBE": 0.13}, {"member": "V", "note": "Its own record lists doubts.", "r²SCAN+rVV10": -0.11, "PBEsol": -0.07, "rev-vdW-DF2": -0.07, "RPBE": -0.05}, {"member": "W", "note": "Its own record lists doubts.", "r²SCAN+rVV10": 0.41, "PBEsol": 0.37, "rev-vdW-DF2": 0.35, "RPBE": 0.35}], "agreement": {"margin": 0.04, "PBEsol against r²SCAN+rVV10": {"on_each_member's_sign": {"agree": 14, "disagree": 0, "too_close_to_tell": 4}, "on_each_pair's_order": {"agree": 110, "disagree": 5, "too_close_to_tell": 38}, "mean_difference": 0.0217, "mean_absolute_difference_as_percent_of_the_mean_size": 20.7, "mean_absolute_difference_in_changes_between_members_as_percent_of_their_mean_size": 28.6}, "rev-vdW-DF2 against r²SCAN+rVV10": {"on_each_member's_sign": {"agree": 14, "disagree": 0, "too_close_to_tell": 4}, "on_each_pair's_order": {"agree": 114, "disagree": 1, "too_close_to_tell": 38}, "mean_difference": 0.000556, "mean_absolute_difference_as_percent_of_the_mean_size": 17.1, "mean_absolute_difference_in_changes_between_members_as_percent_of_their_mean_size": 22.4}, "RPBE against r²SCAN+rVV10": {"on_each_member's_sign": {"agree": 14, "disagree": 0, "too_close_to_tell": 4}, "on_each_pair's_order": {"agree": 114, "disagree": 0, "too_close_to_tell": 39}, "mean_difference": -0.00222, "mean_absolute_difference_as_percent_of_the_mean_size": 16.2, "mean_absolute_difference_in_changes_between_members_as_percent_of_their_mean_size": 20.9}}}, {"quantity": "the first layer buried under the substrate's top one, over lying on it, in eV per atom", "methods_and_checks": ["Slab DFT in our DFT code, on pseudomorphic layers in the face's smallest cell, whose stacking r²SCAN+rVV10 chose and each method relaxed (VASP's values are single points). A negative first layer wets. This method missed our own mark against measurements. In r²SCAN+rVV10 the first layer's sign gave the observed growth in 29 of 35 pairs, and wrongly said 'wets' in 1 and 'does not wet' in 5, while guessing that metals alone are wetted gets 29. Most of the latter misses are cobalt's. Real growth needn't be in equilibrium, and no nitride or carbide was among those pairs. On twelve of their own faces, metals' layers, which should be zero, were within 0.04 eV of it (about 1% of their cohesive energies). The smallest cell can hold a layer that isn't stable. "], "members": [{"member": "Ag", "r²SCAN+rVV10": 1.7, "PBEsol": 1.65, "rev-vdW-DF2": 1.65, "RPBE": 1.67}, {"member": "Al", "r²SCAN+rVV10": 0.86, "PBEsol": 0.87, "rev-vdW-DF2": 0.85, "RPBE": 0.74}, {"member": "Au", "r²SCAN+rVV10": 1.64, "PBEsol": 1.61, "rev-vdW-DF2": 1.61, "RPBE": 1.64}, {"member": "Co", "r²SCAN+rVV10": 0.6, "PBEsol": 0.46, "rev-vdW-DF2": 0.48, "RPBE": 0.51}, {"member": "Cu", "r²SCAN+rVV10": 1.09, "PBEsol": 1.11, "rev-vdW-DF2": 1.14, "RPBE": 1.12}, {"member": "Fe", "note": "Its own record lists doubts.", "r²SCAN+rVV10": 0.4, "PBEsol": 0.17, "rev-vdW-DF2": 0.17, "RPBE": 0.27}, {"member": "Ir", "r²SCAN+rVV10": 0.39, "PBEsol": 0.38, "rev-vdW-DF2": 0.4, "RPBE": 0.43}, {"member": "Mo", "r²SCAN+rVV10": 0.29, "PBEsol": 0.29, "rev-vdW-DF2": 0.26, "RPBE": 0.25}, {"member": "Nb", "note": "Its own record lists doubts.", "r²SCAN+rVV10": 0.38, "PBEsol": 0.42, "rev-vdW-DF2": 0.37, "RPBE": 0.33}, {"member": "Ni", "note": "Its own record lists doubts.", "r²SCAN+rVV10": 0.67, "PBEsol": 0.64, "rev-vdW-DF2": 0.66, "RPBE": 0.67}, {"member": "Os", "r²SCAN+rVV10": 0.1, "PBEsol": 0.09, "rev-vdW-DF2": 0.1, "RPBE": 0.12}, {"member": "Pd", "note": "Its own record lists doubts.", "r²SCAN+rVV10": 1.11, "PBEsol": 1.07, "rev-vdW-DF2": 1.08, "RPBE": 1.12}, {"member": "Rh", "r²SCAN+rVV10": 0.6, "PBEsol": 0.56, "rev-vdW-DF2": 0.57, "RPBE": 0.62}, {"member": "Ru", "r²SCAN+rVV10": 0.3, "PBEsol": 0.27, "rev-vdW-DF2": 0.27, "RPBE": 0.31}, {"member": "Ta", "r²SCAN+rVV10": 0.19, "PBEsol": 0.25, "rev-vdW-DF2": 0.22, "RPBE": 0.17}, {"member": "Ti", "r²SCAN+rVV10": 0.06, "PBEsol": 0.11, "rev-vdW-DF2": 0.07, "RPBE": 0.04}, {"member": "V", "note": "Its own record lists doubts.", "r²SCAN+rVV10": -0.17, "PBEsol": -0.11, "rev-vdW-DF2": -0.12, "RPBE": -0.13}, {"member": "W", "note": "Its own record lists doubts.", "r²SCAN+rVV10": 0.2, "PBEsol": 0.21, "rev-vdW-DF2": 0.2, "RPBE": 0.17}], "agreement": {"margin": 0.04, "PBEsol against r²SCAN+rVV10": {"on_each_member's_sign": {"agree": 18, "disagree": 0}, "on_each_pair's_order": {"agree": 137, "disagree": 3, "too_close_to_tell": 13}, "mean_difference": -0.02, "mean_absolute_difference_as_percent_of_the_mean_size": 8.0, "mean_absolute_difference_in_changes_between_members_as_percent_of_their_mean_size": 12.6}, "rev-vdW-DF2 against r²SCAN+rVV10": {"on_each_member's_sign": {"agree": 18, "disagree": 0}, "on_each_pair's_order": {"agree": 139, "disagree": 3, "too_close_to_tell": 11}, "mean_difference": -0.0239, "mean_absolute_difference_as_percent_of_the_mean_size": 6.8, "mean_absolute_difference_in_changes_between_members_as_percent_of_their_mean_size": 10.7}, "RPBE against r²SCAN+rVV10": {"on_each_member's_sign": {"agree": 17, "disagree": 0, "too_close_to_tell": 1}, "on_each_pair's_order": {"agree": 141, "disagree": 0, "too_close_to_tell": 12}, "mean_difference": -0.02, "mean_absolute_difference_as_percent_of_the_mean_size": 6.5, "mean_absolute_difference_in_changes_between_members_as_percent_of_their_mean_size": 9.8}}}]}